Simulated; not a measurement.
{"series": "Interstitials diffusing along the (10-14) twin boundary of Al2O3 (corundum)", "what_changes": "the moving element or its charge", "about": "These values are gathered from the members' own records, and the series may have further members that aren't given here. A pair of members is compared in the methods that have both. The methods disagree on it if two put it in opposite orders, each by more than any stated margin, and it's otherwise too close to tell if one is within that margin. Signs are counted likewise. A percentage is null where the mean size is within the margin. Agreement between methods doesn't show that they're right.", "quantities": [{"quantity": "migration barrier in the easiest direction, in eV", "methods_and_checks": ["r²SCAN forms and saddles in the DFT code, from a learned potential's search, with the other methods as single points on those structures, scaled to their own lattices. They're at 0 K, with one defect in a small periodic cell. Each migration barrier counts from the lowest state in its own cell, so a boundary that binds the mover can have a higher one than the crystal and still carry more. A migration barrier leaves out the cost of forming the defect. A charged cell has no correction for its images. No antisites were sought. DD-PBE0 is a dielectric-dependent hybrid, whose share of exact exchange, 0.322, is one over r²SCAN's electronic permittivity of the host. This sort missed its lab check, of migration barriers in oxides. The mean error of r²SCAN was 2.69 eV for 6 measured activation energies, none in HfO₂ (75% of their size, with all of ours too low). Differences between movers in one oxide were off by 2.33 eV, or 166% of their measured size. A measured one can include the cost of forming the defect, which a migration barrier doesn't."], "members": [{"member": "the O interstitial, at charge -2", "note": "For the O interstitial, at the boundary: the two grains differ in potential, which draws its charge to one side, and which a real boundary's space charge would partly screen.", "r²SCAN": 1.26, "HSE06": 1.26, "DD-PBE0": 1.29, "PBEsol": 1.12}, {"member": "the O interstitial, at charge 0", "r²SCAN": 1.8, "HSE06": 2.27, "DD-PBE0": 2.43, "PBEsol": 1.53}, {"member": "the Al interstitial, at charge +3", "note": "For the Al interstitial, at the boundary: the two grains differ in potential, which draws its charge to one side, and which a real boundary's space charge would partly screen.", "r²SCAN": 2.02, "HSE06": 2.02, "DD-PBE0": 2.06, "PBEsol": 1.87}], "agreement": {"margin": 0.05, "all methods": {"on_each_member's_sign": {"agree": 3, "disagree": 0}, "on_each_pair's_order": {"agree": 2, "disagree": 1}}, "HSE06 against r²SCAN": {"on_each_member's_sign": {"agree": 3, "disagree": 0}, "on_each_pair's_order": {"agree": 2, "disagree": 1}, "mean_difference": 0.157, "mean_absolute_difference_as_percent_of_the_mean_size": 9.3, "mean_absolute_difference_in_changes_between_members_as_percent_of_their_mean_size": 61.8}, "DD-PBE0 against r²SCAN": {"on_each_member's_sign": {"agree": 3, "disagree": 0}, "on_each_pair's_order": {"agree": 2, "disagree": 1}, "mean_difference": 0.233, "mean_absolute_difference_as_percent_of_the_mean_size": 13.8, "mean_absolute_difference_in_changes_between_members_as_percent_of_their_mean_size": 78.9}, "PBEsol against r²SCAN": {"on_each_member's_sign": {"agree": 3, "disagree": 0}, "on_each_pair's_order": {"agree": 3, "disagree": 0}, "mean_difference": -0.187, "mean_absolute_difference_as_percent_of_the_mean_size": 11.0, "mean_absolute_difference_in_changes_between_members_as_percent_of_their_mean_size": 17.1}}}, {"quantity": "migration barrier in the easiest direction less the perfect crystal's, in eV", "methods_and_checks": ["r²SCAN forms and saddles in the DFT code, from a learned potential's search, with the other methods as single points on those structures, scaled to their own lattices. They're at 0 K, with one defect in a small periodic cell. Each migration barrier counts from the lowest state in its own cell, so a boundary that binds the mover can have a higher one than the crystal and still carry more. A migration barrier leaves out the cost of forming the defect. A charged cell has no correction for its images. No antisites were sought. DD-PBE0 is a dielectric-dependent hybrid, whose share of exact exchange, 0.322, is one over r²SCAN's electronic permittivity of the host. This sort missed its lab check, of migration barriers in oxides. The mean error of r²SCAN was 2.69 eV for 6 measured activation energies, none in HfO₂ (75% of their size, with all of ours too low). Differences between movers in one oxide were off by 2.33 eV, or 166% of their measured size. A measured one can include the cost of forming the defect, which a migration barrier doesn't."], "members": [{"member": "the O interstitial, at charge -2", "note": "For the O interstitial, at the boundary: the two grains differ in potential, which draws its charge to one side, and which a real boundary's space charge would partly screen.", "r²SCAN": 0.74, "HSE06": 0.75, "DD-PBE0": 0.77, "PBEsol": 0.62}, {"member": "the O interstitial, at charge 0", "r²SCAN": 0.59, "HSE06": 0.78, "DD-PBE0": 0.77, "PBEsol": 0.42}, {"member": "the Al interstitial, at charge +3", "note": "For the Al interstitial, at the boundary: the two grains differ in potential, which draws its charge to one side, and which a real boundary's space charge would partly screen.", "r²SCAN": 0.61, "HSE06": 0.62, "DD-PBE0": 0.62, "PBEsol": 0.52}], "agreement": {"margin": 0.05, "all methods": {"on_each_member's_sign": {"agree": 3, "disagree": 0}, "on_each_pair's_order": {"agree": 1, "disagree": 1, "too_close_to_tell": 1}}, "HSE06 against r²SCAN": {"on_each_member's_sign": {"agree": 3, "disagree": 0}, "on_each_pair's_order": {"agree": 1, "disagree": 0, "too_close_to_tell": 2}, "mean_difference": 0.07, "mean_absolute_difference_as_percent_of_the_mean_size": 10.8, "mean_absolute_difference_in_changes_between_members_as_percent_of_their_mean_size": 120.0}, "DD-PBE0 against r²SCAN": {"on_each_member's_sign": {"agree": 3, "disagree": 0}, "on_each_pair's_order": {"agree": 1, "disagree": 0, "too_close_to_tell": 2}, "mean_difference": 0.0733, "mean_absolute_difference_as_percent_of_the_mean_size": 11.3, "mean_absolute_difference_in_changes_between_members_as_percent_of_their_mean_size": 113.3}, "PBEsol against r²SCAN": {"on_each_member's_sign": {"agree": 3, "disagree": 0}, "on_each_pair's_order": {"agree": 2, "disagree": 0, "too_close_to_tell": 1}, "mean_difference": -0.127, "mean_absolute_difference_as_percent_of_the_mean_size": 19.6, "mean_absolute_difference_in_changes_between_members_as_percent_of_their_mean_size": 53.3}}}]}